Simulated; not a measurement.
{"material": "I-42d SiO₂(101) on P6₃/mmc BN(0001)", "family": "junctions of semiconductors and insulators", "design": {"substrate": "BN", "film": "SiO2 I-42d", "fit": 1}, "method": "One abrupt interface between two stoichiometric slabs in vacuum, at 0 K, with the film strained to the substrate. Indices are on the axes of each space group's standard setting. Each crystal was relaxed beforehand in r²SCAN+rVV10 in VASP. The learned potential PET-MAD ranked its faces and endings, and with D3 chose the arrangement, and but for magnetic metals and some other magnets set the film's thinning and inner displacements and each slab's far face, which DFT holds as they are. r²SCAN+rVV10 in our DFT code (PAW, 480 eV, dipole correction) relaxed up to 6 Å on each side of the interface, and the same atoms of each slab alone, for up to three pairs of endings. The values are those of the pair with the highest work of separation less the cost of its two cuts, which is the potential's less what the bare slabs gain in DFT. That pair's bare substrate is then looked up in a table, made once beforehand, of the slabs that this library's calculations relaxed for the same cut of that face. The lowest in the same cell and on the same k-mesh is taken, unless one on another mesh, or in a smaller cell that tiles this one, is clearly lower. Any with more paired anions is passed over. Here that gives none that is over 0.05 J/m² lower than the search's own. The bare film is the search's own, and may not be its lowest. The film is then joined to the relaxed bare substrate again, as it is wherever under 0.5 J/m² of work is left. On that build the new cell ends 0.46 J/m² below the first, so it's reported, and its positions from the learned potential are that placing's. The single points of both bare slabs are then that build's too, as are the bulk runs that line the slabs up. HSE06's edges are from an earlier build, and keep the places that they have there against the middle of r²SCAN+rVV10's gap. Band edges are those of the unstrained bulk crystals in HSE06, plus any spin–orbit shift, lined up by the atoms' potentials in each slab's middle, and followed to the interface along any field there.", "check_against_measurements": {"summary": "The valence offsets were compared with published measurements on 103 pairs, whatever face was measured, and the conduction offsets on 40, many of them derived from measured gaps. They were 0.91 and 0.93 eV off (root mean square). Half of the valence offsets were within 0.38 eV, but 19 missed by over 1 eV, and the worst by 3.9 eV. Sorted afterwards, those with a face that is said to be made neutral by a partly filled plane, or with a warning of a field, did no better than predicting no change, and those with a gap of over 6 eV were about 1.2 eV off. The work and the dipole are unchecked. About a fifth of the library was added after this comparison: most of its magnets, ordered alloys and semimetals, every crystal of over 24 atoms, and those with Pr, Nd or a noble gas.", "properties": {"valence offset": {"bar": "missed, with a mean error in a change of 0.92 eV, against a bar of 0.35 and 1.76 for predicting no change", "least_change_taken_as_resolved": "0.95 eV"}, "conduction offset": {"bar": "missed, with a mean error in a change of 0.70 eV, against a bar of 0.35 and 1.42 for predicting no change", "least_change_taken_as_resolved": "0.95 eV"}}}, "known_limit": "Our DFT code often warns that a k-mesh, which is shifted off Γ, lacks the crystal's symmetry. For 107 bulk crystals with that warning, the HSE06 gaps were within 0.1 eV of VASP's. Its effect on the slabs is untested.", "warnings": ["Nothing tests how far the two crystals would react in time, or whether this interface could be grown. Other faces, endings or oxygen contents can give very different values."], "caution": "Some of these results are doubtful; see the notes after them.", "substrate": {"formula": "BN", "space_group": "P6_3/mmc", "lattice_lengths_A": [2.502, 2.502, 6.471], "face": "(0001)", "cells_in_the_ending": 1, "outer_planes_before_relaxing": "BN, BN at 3.2 Å", "on_the_relaxed_bare_face": "each element's outermost atom lies at a depth of 0.0 Å for B and 0.0 Å for N", "hse06_gap_eV": 5.5, "r2scan_rvv10_gap_without_spin_orbit_coupling_eV": 4.71, "spin_orbit_coupling_included": false, "bare_ionisation_energy_eV": 6.57, "bare_electron_affinity_eV": 1.07}, "film": {"formula": "SiO2", "space_group": "I-42d", "lattice_lengths_A": [4.886, 4.886, 7.298], "face": "(101)", "cells_in_the_ending": 2, "outer_planes_before_relaxing": "O, Si₂O₂ at 1.6 Å, O₂ at 2.0 Å, Si₂O₂ at 2.5 Å", "on_the_relaxed_bare_face": "each element's outermost atom lies at a depth of 0.0 Å for O and 1.2 Å for Si", "note": "The lattice lengths are the unstrained crystal's, and the bare levels the strained film's.", "hse06_gap_eV": 7.83, "r2scan_rvv10_gap_without_spin_orbit_coupling_eV": 6.54, "spin_orbit_coupling_included": false, "bare_ionisation_energy_eV": 9.93, "bare_electron_affinity_eV": 2.1}, "fit": "2 cells of SiO₂(101) on 8 of BN(0001), with [010] along [11-20], in 43.4 Å² and 156 atoms; the film is strained by +2.4% and −1.3% in the plane and +0.1% along its normal", "values": {"valence_offset_eV": -3.41, "conduction_offset_eV": -1.08, "work_of_separation_J_per_m2": 0.17, "shortest_distance_across_A": 2.68, "interface_dipole_eV": -0.05, "alignment": "staggered (type II), with the lower conduction edge in SiO₂ and the higher valence edge in BN"}, "standard_errors": {}, "definitions": {"valence_offset_eV": "The film's valence edge less the substrate's.", "conduction_offset_eV": "The film's conduction edge less the substrate's.", "work_of_separation_J_per_m2": "The energy to part the interface into two relaxed slabs, with the film still strained.", "shortest_distance_across_A": "The shortest distance between an atom of the substrate and one of the film.", "interface_dipole_eV": "How far joining raises the film's levels against the substrate's, from where a common vacuum level puts them."}, "search": ["the learned potential PET-MAD, with D3's dispersion, relaxed 32 placings of 2 pairs of endings, and has a work of separation of 1.05 J/m² for the first joined cell, against its own bare slabs", "BN ends, before relaxing and in one cell of its face, in BN, BN at 3.2 Å", "SiO₂(101) is made neutral by a partly filled outer plane, and ends, before relaxing and in 2 cells of its face, in O, Si₂O₂ at 1.6 Å, O₂ at 2.0 Å, Si₂O₂ at 2.5 Å"], "other_endings": ["with SiO₂ ending in O, O at 0.4 Å, Si₂O at 0.9 Å, O₂ at 2.5 Å, the search's own cells rank 0.56 J/m² behind in the same DFT, and that pair was taken no further"], "bonding": "shortest distance across 2.68 Å (O–B, the film's atom first); contacts within 1.17 times their covalent radii and 0.7 Å of both atoms' shortest: none", "structure": {"cell_A": [[5.005, 0.0, 0.0], [0.0, 8.668, 0.0], [0.0, 0.0, 53.76]], "symbols": "B N B N B N B N B N B N B N B N B N B N B N B N B N B N B N B N B N B N B N B N B N B N B N B N B N B N B N B N B N B N B N B N B N B N B N B N B N B N B N B N B N B N B N B N B N B N B N B N O Si Si O O O O O O Si Si O O Si Si O O O O O O Si Si O O Si Si O O O O O O Si Si O O Si Si O O O O O O Si Si O O Si Si O O O O O O Si Si O", "substrate_atoms": 96, "positions_from_the_learned_potential_A": [[0.02, 1.44, 7.29], [1.27, 0.72, 7.29], [1.24, 0.71, 10.61], [4.99, 1.44, 10.61], [0.0, 1.44, 13.98], [1.25, 0.72, 13.98], [1.25, 0.72, 17.22], [0.0, 1.44, 17.22], [0.0, 1.45, 20.58], [1.25, 0.73, 20.58], [1.24, 0.74, 23.92], [4.99, 1.46, 23.92], [2.52, 1.44, 7.29], [3.77, 0.72, 7.29], [3.74, 0.71, 10.61], [2.49, 1.44, 10.61], [2.5, 1.44, 13.98], [3.75, 0.72, 13.98], [3.75, 0.72, 17.22], [2.5, 1.44, 17.22], [2.51, 1.45, 20.58], [3.76, 0.73, 20.58], [3.74, 0.74, 23.92], [2.49, 1.46, 23.91], [1.27, 3.61, 7.29], [2.52, 2.89, 7.29], [2.49, 2.88, 10.61], [1.24, 3.6, 10.61], [1.25, 3.61, 13.98], [2.5, 2.89, 13.98], [2.5, 2.89, 17.22], [1.25, 3.61, 17.22], [1.25, 3.62, 20.58], [2.51, 2.89, 20.58], [2.49, 2.9, 23.92], [1.24, 3.62, 23.91], [0.02, 5.78, 7.29], [1.27, 5.06, 7.29], [1.24, 5.05, 10.61], [4.99, 5.77, 10.61], [0.0, 5.78, 13.98], [1.25, 5.06, 13.98], [1.25, 5.06, 17.22], [0.0, 5.78, 17.22], [0.0, 5.78, 20.58], [1.25, 5.06, 20.58], [1.24, 5.07, 23.92], [4.99, 5.79, 23.91], [3.77, 3.61, 7.29], [0.02, 2.89, 7.29], [5.0, 2.88, 10.61], [3.74, 3.6, 10.61], [3.75, 3.61, 13.98], [0.0, 2.89, 13.98], [0.0, 2.89, 17.22], [3.75, 3.61, 17.22], [3.76, 3.62, 20.58], [0.0, 2.89, 20.58], [4.99, 2.9, 23.92], [3.74, 3.63, 23.92], [2.52, 5.78, 7.29], [3.77, 5.06, 7.29], [3.74, 5.05, 10.61], [2.49, 5.77, 10.61], [2.5, 5.78, 13.98], [3.75, 5.06, 13.98], [3.75, 5.06, 17.22], [2.5, 5.78, 17.22], [2.51, 5.78, 20.58], [3.76, 5.06, 20.58], [3.74, 5.07, 23.92], [2.49, 5.79, 23.92], [1.27, 7.95, 7.29], [2.52, 7.22, 7.29], [2.49, 7.21, 10.61], [1.24, 7.94, 10.61], [1.25, 7.95, 13.98], [2.5, 7.22, 13.98], [2.5, 7.22, 17.22], [1.25, 7.95, 17.22], [1.26, 7.95, 20.58], [2.51, 7.23, 20.58], [2.49, 7.24, 23.92], [1.24, 7.96, 23.91], [3.77, 7.95, 7.29], [0.02, 7.22, 7.29], [5.0, 7.21, 10.61], [3.74, 7.94, 10.61], [3.75, 7.95, 13.98], [0.0, 7.22, 13.98], [0.0, 7.22, 17.22], [3.75, 7.95, 17.22], [3.76, 7.95, 20.58], [0.0, 7.23, 20.58], [4.99, 7.24, 23.92], [3.74, 7.96, 23.91], [0.94, 2.98, 46.47], [4.1, 7.05, 44.41], [1.45, 2.73, 45.05], [0.17, 5.96, 44.75], [2.7, 1.67, 44.8], [2.08, 4.1, 44.27], [4.53, 8.53, 44.34], [2.61, 6.67, 44.14], [0.27, 2.3, 43.95], [1.49, 5.48, 43.87], [3.97, 1.4, 43.87], [0.98, 5.66, 42.35], [3.48, 1.24, 42.34], [3.97, 1.23, 40.8], [1.47, 5.56, 40.8], [0.21, 0.2, 40.71], [2.72, 4.53, 40.71], [2.01, 6.99, 40.3], [4.51, 2.66, 40.3], [2.71, 0.79, 39.89], [0.21, 5.12, 39.89], [1.47, 8.43, 39.79], [3.97, 4.09, 39.79], [0.97, 8.33, 38.27], [3.47, 4.0, 38.27], [3.97, 3.91, 36.74], [1.47, 8.24, 36.74], [0.21, 2.88, 36.64], [2.72, 7.22, 36.64], [2.01, 1.01, 36.24], [4.51, 5.34, 36.24], [2.71, 3.47, 35.83], [0.21, 7.8, 35.83], [1.47, 2.44, 35.73], [3.97, 6.77, 35.73], [0.97, 2.35, 34.2], [3.47, 6.68, 34.2], [3.97, 6.59, 32.67], [1.47, 2.26, 32.67], [0.21, 5.56, 32.58], [2.72, 1.23, 32.58], [2.01, 3.69, 32.17], [4.51, 8.02, 32.17], [2.73, 6.16, 31.77], [0.2, 1.83, 31.77], [1.47, 5.15, 31.66], [3.98, 0.78, 31.66], [0.95, 5.34, 30.14], [3.57, 0.55, 30.13], [3.45, 8.28, 28.81], [1.36, 3.6, 27.65], [4.58, 7.13, 28.67], [2.39, 3.0, 28.83], [1.19, 5.21, 27.63], [3.46, 0.73, 27.63], [2.07, 7.45, 28.84], [4.9, 2.93, 27.67], [0.95, 6.3, 28.82], [3.39, 2.35, 27.65], [2.39, 2.99, 26.49]], "relaxed_positions_A": [[0.02, 1.44, 7.29], [1.27, 0.72, 7.29], [1.24, 0.71, 10.61], [4.99, 1.44, 10.61], [0.0, 1.44, 13.98], [1.25, 0.72, 13.98], [1.25, 0.72, 17.22], [0.0, 1.44, 17.22], [-0.0, 1.45, 20.55], [1.25, 0.73, 20.55], [1.23, 0.74, 23.87], [4.98, 1.46, 23.87], [2.52, 1.44, 7.29], [3.77, 0.72, 7.29], [3.74, 0.71, 10.61], [2.49, 1.44, 10.61], [2.5, 1.44, 13.98], [3.75, 0.72, 13.98], [3.75, 0.72, 17.22], [2.5, 1.44, 17.22], [2.5, 1.45, 20.55], [3.75, 0.73, 20.55], [3.73, 0.73, 23.87], [2.48, 1.46, 23.84], [1.27, 3.61, 7.29], [2.52, 2.89, 7.29], [2.49, 2.88, 10.61], [1.24, 3.6, 10.61], [1.25, 3.61, 13.98], [2.5, 2.89, 13.98], [2.5, 2.89, 17.22], [1.25, 3.61, 17.22], [1.25, 3.62, 20.55], [2.5, 2.9, 20.54], [2.48, 2.9, 23.84], [1.23, 3.62, 23.82], [0.02, 5.78, 7.29], [1.27, 5.06, 7.29], [1.24, 5.05, 10.61], [4.99, 5.77, 10.61], [0.0, 5.78, 13.98], [1.25, 5.06, 13.98], [1.25, 5.06, 17.22], [0.0, 5.78, 17.22], [-0.0, 5.78, 20.55], [1.25, 5.06, 20.55], [1.23, 5.07, 23.85], [4.98, 5.79, 23.88], [3.77, 3.61, 7.29], [0.02, 2.89, 7.29], [5.0, 2.88, 10.61], [3.74, 3.6, 10.61], [3.75, 3.61, 13.98], [0.0, 2.89, 13.98], [0.0, 2.89, 17.22], [3.75, 3.61, 17.22], [3.75, 3.62, 20.55], [-0.0, 2.9, 20.55], [4.98, 2.9, 23.83], [3.73, 3.62, 23.83], [2.52, 5.78, 7.29], [3.77, 5.06, 7.29], [3.74, 5.05, 10.61], [2.49, 5.77, 10.61], [2.5, 5.78, 13.98], [3.75, 5.06, 13.98], [3.75, 5.06, 17.22], [2.5, 5.78, 17.22], [2.5, 5.78, 20.55], [3.75, 5.06, 20.55], [3.73, 5.07, 23.86], [2.48, 5.79, 23.88], [1.27, 7.95, 7.29], [2.52, 7.22, 7.29], [2.49, 7.21, 10.61], [1.24, 7.94, 10.61], [1.25, 7.95, 13.98], [2.5, 7.22, 13.98], [2.5, 7.22, 17.22], [1.25, 7.95, 17.22], [1.25, 7.95, 20.55], [2.5, 7.23, 20.55], [2.48, 7.23, 23.89], [1.23, 7.96, 23.9], [3.77, 7.95, 7.29], [0.02, 7.22, 7.29], [5.0, 7.21, 10.61], [3.74, 7.94, 10.61], [3.75, 7.95, 13.98], [0.0, 7.22, 13.98], [0.0, 7.22, 17.22], [3.75, 7.95, 17.22], [3.75, 7.95, 20.55], [-0.0, 7.23, 20.55], [4.98, 7.24, 23.89], [3.73, 7.96, 23.9], [0.98, 3.01, 46.47], [4.14, 7.07, 44.41], [1.5, 2.75, 45.05], [0.21, 5.98, 44.75], [2.75, 1.7, 44.8], [2.13, 4.12, 44.27], [4.58, 8.56, 44.33], [2.65, 6.69, 44.14], [0.31, 2.33, 43.94], [1.53, 5.51, 43.87], [4.01, 1.43, 43.87], [1.03, 5.69, 42.35], [3.53, 1.26, 42.34], [4.02, 1.25, 40.8], [1.52, 5.59, 40.8], [0.26, 0.22, 40.7], [2.76, 4.56, 40.7], [2.05, 7.02, 40.3], [4.56, 2.69, 40.3], [2.76, 0.81, 39.89], [0.26, 5.15, 39.89], [1.52, 8.45, 39.79], [4.02, 4.12, 39.79], [1.01, 8.36, 38.26], [3.51, 4.02, 38.26], [4.02, 3.93, 36.73], [1.52, 8.27, 36.73], [0.26, 2.91, 36.64], [2.76, 7.24, 36.64], [2.05, 1.03, 36.23], [4.56, 5.37, 36.23], [2.76, 3.49, 35.82], [0.26, 7.83, 35.82], [1.52, 2.47, 35.73], [4.02, 6.8, 35.73], [1.01, 2.37, 34.2], [3.51, 6.71, 34.2], [4.02, 6.62, 32.67], [1.52, 2.28, 32.67], [0.26, 5.59, 32.58], [2.76, 1.26, 32.58], [2.05, 3.72, 32.17], [4.56, 8.05, 32.17], [2.77, 6.18, 31.76], [0.24, 1.85, 31.76], [1.52, 5.17, 31.66], [4.02, 0.8, 31.66], [0.98, 5.34, 30.14], [3.6, 0.55, 30.12], [3.46, 8.27, 28.82], [1.33, 3.58, 27.67], [4.59, 7.12, 28.67], [2.35, 2.96, 28.85], [1.19, 5.2, 27.63], [3.46, 0.71, 27.62], [2.08, 7.45, 28.85], [4.86, 2.94, 27.68], [0.97, 6.29, 28.82], [3.36, 2.33, 27.67], [2.35, 2.97, 26.51]], "largest_force_eV_per_A": 0.012}, "notes_on_the_results": {"warnings": ["Alone, the slab of SiO₂ has states deep in its gap, as a face that isn't fully reconstructed does. Its bare levels, the dipole and the work may therefore be far from a real surface's, and so may the line-up where the crystals hardly bond.", "The joined cell has rearranged, moving an atom of Si in SiO₂ by 2.0 Å, and another search could end elsewhere.", "Alone, the slab of SiO₂ has rearranged, moving an atom of Si by 2.0 Å, much as in the joined cell. Its bare levels are that slab's, and the work is measured against it.", "The comparison with measurements had each search's own bare slabs and joined cell, so it doesn't test a work that is found this way."]}, "run_times": ["structure search with the learned potential PET-MAD and D3 (156 atoms): 485 s on 16 vCPUs (AMD EPYC).", "r²SCAN+rVV10 potentials and edges of a bulk crystal in our DFT code, 2 runs (4 to 6 atoms): 3 to 6 s each on 16 vCPUs (AMD EPYC).", "HSE06 band edges of a bulk crystal in our DFT code, 2 runs (4 to 6 atoms): 4 to 8 s each on 16 vCPUs (AMD EPYC).", "r²SCAN+rVV10 relaxation of a slab in our DFT code, 5 runs (60 to 156 atoms): 26 to 372 s each on 16 vCPUs (AMD EPYC).", "r²SCAN+rVV10 single point of a slab in our DFT code, 5 runs (60 to 156 atoms): 22 to 97 s each on 16 vCPUs (AMD EPYC).", "r²SCAN+rVV10 single point of a slab in our DFT code, 2 runs (156 atoms): 57 to 385 s each on 16 vCPUs (AMD EPYC, Intel Xeon).", "r²SCAN+rVV10 single point of a slab in our DFT code, 2 runs (60 to 96 atoms): 30 to 40 s each on 8 vCPUs (AMD EPYC).", "potentials and band edges of a bulk crystal in our DFT code, in r²SCAN+rVV10, 2 runs (4 to 6 atoms): 7 to 9 s each on 16 vCPUs (AMD EPYC, Intel Xeon).", "search of a film's placings with the learned potential PET-MAD and D3 (156 atoms): 78 s on 16 vCPUs (Intel Xeon).", "r²SCAN+rVV10 relaxation of a slab in our DFT code (156 atoms): 128 s on 16 vCPUs (AMD EPYC).", "HSE06 band edges of BN, at listed points and over the zone, in our DFT code (4 atoms): 6 s on 16 vCPUs (AMD EPYC).", "HSE06 band edges of SiO₂, at listed points and over the zone, in our DFT code (6 atoms): 9 s on 16 vCPUs (AMD EPYC)."]}